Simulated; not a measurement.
{"series": "On MnCl₂(10-14), one Mn atom takes one CNCH₃ after another", "what_changes": "their number", "about": "These values are gathered from the members' own records, and the series may have further members that aren't given here. A pair of members is compared in the methods that have both. The methods disagree on it if two put it in opposite orders, each by more than any stated margin, and it's otherwise too close to tell if one is within that margin. Signs are counted likewise. A percentage is null where the mean size is within the margin. Agreement between methods doesn't show that they're right.", "quantities": [{"quantity": "the energy to take up the last ligand, in eV", "methods_and_checks": ["A model of a step in thermal atomic layer etching. Materials and reagents are varied systematically, so this pair needn't be a known or workable etch. Each value is the energy of its equation's right side less the left, so a large positive one is a very unfavourable step. What isn't in square brackets is a gas. Each gas is the one written molecule, though some would condense or form dimers, as those of Al and Ga do strongly. Plane-wave PAW DFT, with no zero-point terms. Learned potentials proposed the structures, r²SCAN+rVV10 converged them, and any other method is a single point on those. RPBE has no dispersion term, so can put a state that dispersion binds, as it does a large adsorbed molecule, far too high. This sort of step hasn't been checked against measurements on surfaces. With two or more ligands on the atom, one search alone can miss a far lower form. "], "members": [{"member": "1", "note": "[surface] + CNCH₃ → [Mn with 1 CNCH₃].", "r²SCAN+rVV10": -0.93, "HSE06-D3(BJ)": -0.9, "rev-vdW-DF2": -0.9, "RPBE": -0.52, "ωB97M-V": -0.86}, {"member": "2", "note": "[Mn with 1 CNCH₃] + CNCH₃ → [Mn with 2 CNCH₃]. With 2 CNCH₃, 1 of the surface's own Cl has gone to a new site, and that state's energy includes this, on which the methods can differ much. By a learned potential, the surface with 2 CNCH₃ on its Mn atom is metastable by about 0.3 eV.", "r²SCAN+rVV10": -0.64, "HSE06-D3(BJ)": -0.58, "rev-vdW-DF2": -0.59, "RPBE": 0.02, "ωB97M-V": -0.57}], "agreement": {"margin": 0.03, "all methods but RPBE": {"on_each_member's_sign": {"agree": 2, "disagree": 0}, "on_each_pair's_order": {"agree": 1, "disagree": 0}}, "all methods": {"on_each_member's_sign": {"agree": 1, "disagree": 0, "too_close_to_tell": 1}, "on_each_pair's_order": {"agree": 1, "disagree": 0}}, "HSE06-D3(BJ) against r²SCAN+rVV10": {"on_each_member's_sign": {"agree": 2, "disagree": 0}, "on_each_pair's_order": {"agree": 1, "disagree": 0}, "mean_difference": 0.045, "mean_absolute_difference_as_percent_of_the_mean_size": 5.7, "mean_absolute_difference_in_changes_between_members_as_percent_of_their_mean_size": 10.3}, "rev-vdW-DF2 against r²SCAN+rVV10": {"on_each_member's_sign": {"agree": 2, "disagree": 0}, "on_each_pair's_order": {"agree": 1, "disagree": 0}, "mean_difference": 0.04, "mean_absolute_difference_as_percent_of_the_mean_size": 5.1, "mean_absolute_difference_in_changes_between_members_as_percent_of_their_mean_size": 6.9}, "ωB97M-V against r²SCAN+rVV10": {"on_each_member's_sign": {"agree": 2, "disagree": 0}, "on_each_pair's_order": {"agree": 1, "disagree": 0}, "mean_difference": 0.07, "mean_absolute_difference_as_percent_of_the_mean_size": 8.9, "mean_absolute_difference_in_changes_between_members_as_percent_of_their_mean_size": 0.0}, "RPBE against r²SCAN+rVV10": {"on_each_member's_sign": {"agree": 1, "disagree": 0, "too_close_to_tell": 1}, "on_each_pair's_order": {"agree": 1, "disagree": 0}, "mean_difference": 0.535, "mean_absolute_difference_as_percent_of_the_mean_size": 68.2, "mean_absolute_difference_in_changes_between_members_as_percent_of_their_mean_size": 86.2}}}, {"quantity": "the energy for the atom to leave with its ligands, in eV", "methods_and_checks": ["A model of a step in thermal atomic layer etching. Materials and reagents are varied systematically, so this pair needn't be a known or workable etch. Each value is the energy of its equation's right side less the left, so a large positive one is a very unfavourable step. What isn't in square brackets is a gas. Each gas is the one written molecule, though some would condense or form dimers, as those of Al and Ga do strongly. Plane-wave PAW DFT, with no zero-point terms. Learned potentials proposed the structures, r²SCAN+rVV10 converged them, and any other method is a single point on those. RPBE has no dispersion term, so can put a state that dispersion binds, as it does a large adsorbed molecule, far too high. This sort of step hasn't been checked against measurements on surfaces. With two or more ligands on the atom, one search alone can miss a far lower form. "], "members": [{"member": "1", "note": "[Mn with 1 CNCH₃] → [vacancy] + MnCl₂(CNCH₃).", "r²SCAN+rVV10": 2.75, "HSE06-D3(BJ)": 2.96, "rev-vdW-DF2": 2.26, "RPBE": 0.82, "ωB97M-V": 3.01}, {"member": "2", "note": "[Mn with 2 CNCH₃] → [vacancy] + MnCl₂(CNCH₃)₂. With 2 CNCH₃, 1 of the surface's own Cl has gone to a new site, and that state's energy includes this, on which the methods can differ much. By a learned potential, the surface with 2 CNCH₃ on its Mn atom is metastable by about 0.3 eV.", "r²SCAN+rVV10": 2.5, "HSE06-D3(BJ)": 2.76, "rev-vdW-DF2": 1.99, "RPBE": 0.17, "ωB97M-V": 2.85}], "agreement": {"margin": 0.03, "all methods but RPBE": {"on_each_member's_sign": {"agree": 2, "disagree": 0}, "on_each_pair's_order": {"agree": 1, "disagree": 0}}, "all methods": {"on_each_member's_sign": {"agree": 2, "disagree": 0}, "on_each_pair's_order": {"agree": 1, "disagree": 0}}, "HSE06-D3(BJ) against r²SCAN+rVV10": {"on_each_member's_sign": {"agree": 2, "disagree": 0}, "on_each_pair's_order": {"agree": 1, "disagree": 0}, "mean_difference": 0.235, "mean_absolute_difference_as_percent_of_the_mean_size": 9.0, "mean_absolute_difference_in_changes_between_members_as_percent_of_their_mean_size": 20.0}, "rev-vdW-DF2 against r²SCAN+rVV10": {"on_each_member's_sign": {"agree": 2, "disagree": 0}, "on_each_pair's_order": {"agree": 1, "disagree": 0}, "mean_difference": -0.5, "mean_absolute_difference_as_percent_of_the_mean_size": 19.0, "mean_absolute_difference_in_changes_between_members_as_percent_of_their_mean_size": 8.0}, "ωB97M-V against r²SCAN+rVV10": {"on_each_member's_sign": {"agree": 2, "disagree": 0}, "on_each_pair's_order": {"agree": 1, "disagree": 0}, "mean_difference": 0.305, "mean_absolute_difference_as_percent_of_the_mean_size": 11.6, "mean_absolute_difference_in_changes_between_members_as_percent_of_their_mean_size": 36.0}, "RPBE against r²SCAN+rVV10": {"on_each_member's_sign": {"agree": 2, "disagree": 0}, "on_each_pair's_order": {"agree": 1, "disagree": 0}, "mean_difference": -2.13, "mean_absolute_difference_as_percent_of_the_mean_size": 81.1, "mean_absolute_difference_in_changes_between_members_as_percent_of_their_mean_size": 160.0}}}, {"quantity": "the energy of the whole removal from this site, in eV", "methods_and_checks": ["A model of a step in thermal atomic layer etching. Materials and reagents are varied systematically, so this pair needn't be a known or workable etch. Each value is the energy of its equation's right side less the left, so a large positive one is a very unfavourable step. What isn't in square brackets is a gas. Each gas is the one written molecule, though some would condense or form dimers, as those of Al and Ga do strongly. Plane-wave PAW DFT, with no zero-point terms. Learned potentials proposed the structures, r²SCAN+rVV10 converged them, and any other method is a single point on those. RPBE has no dispersion term, so can put a state that dispersion binds, as it does a large adsorbed molecule, far too high. This sort of step hasn't been checked against measurements on surfaces. With two or more ligands on the atom, one search alone can miss a far lower form. "], "members": [{"member": "1", "note": "[surface] + CNCH₃ → [vacancy] + MnCl₂(CNCH₃).", "r²SCAN+rVV10": 1.81, "HSE06-D3(BJ)": 2.06, "rev-vdW-DF2": 1.36, "RPBE": 0.3, "ωB97M-V": 2.16}, {"member": "2", "note": "[surface] + 2 CNCH₃ → [vacancy] + MnCl₂(CNCH₃)₂.", "r²SCAN+rVV10": 0.92, "HSE06-D3(BJ)": 1.28, "rev-vdW-DF2": 0.5, "RPBE": -0.33, "ωB97M-V": 1.43}], "agreement": {"margin": 0.03, "all methods but RPBE": {"on_each_member's_sign": {"agree": 2, "disagree": 0}, "on_each_pair's_order": {"agree": 1, "disagree": 0}}, "all methods": {"on_each_member's_sign": {"agree": 1, "disagree": 1}, "on_each_pair's_order": {"agree": 1, "disagree": 0}}, "HSE06-D3(BJ) against r²SCAN+rVV10": {"on_each_member's_sign": {"agree": 2, "disagree": 0}, "on_each_pair's_order": {"agree": 1, "disagree": 0}, "mean_difference": 0.305, "mean_absolute_difference_as_percent_of_the_mean_size": 22.3, "mean_absolute_difference_in_changes_between_members_as_percent_of_their_mean_size": 12.4}, "rev-vdW-DF2 against r²SCAN+rVV10": {"on_each_member's_sign": {"agree": 2, "disagree": 0}, "on_each_pair's_order": {"agree": 1, "disagree": 0}, "mean_difference": -0.435, "mean_absolute_difference_as_percent_of_the_mean_size": 31.9, "mean_absolute_difference_in_changes_between_members_as_percent_of_their_mean_size": 3.4}, "ωB97M-V against r²SCAN+rVV10": {"on_each_member's_sign": {"agree": 2, "disagree": 0}, "on_each_pair's_order": {"agree": 1, "disagree": 0}, "mean_difference": 0.43, "mean_absolute_difference_as_percent_of_the_mean_size": 31.5, "mean_absolute_difference_in_changes_between_members_as_percent_of_their_mean_size": 18.0}, "RPBE against r²SCAN+rVV10": {"on_each_member's_sign": {"agree": 1, "disagree": 1}, "on_each_pair's_order": {"agree": 1, "disagree": 0}, "mean_difference": -1.38, "mean_absolute_difference_as_percent_of_the_mean_size": 101.1, "mean_absolute_difference_in_changes_between_members_as_percent_of_their_mean_size": 29.2}}}, {"quantity": "the energy of the whole removal from the bulk crystal, in eV", "methods_and_checks": ["A model of a step in thermal atomic layer etching. Materials and reagents are varied systematically, so this pair needn't be a known or workable etch. Each value is the energy of its equation's right side less the left, so a large positive one is a very unfavourable step. What isn't in square brackets is a gas. Each gas is the one written molecule, though some would condense or form dimers, as those of Al and Ga do strongly. Plane-wave PAW DFT, with no zero-point terms. Learned potentials proposed the structures, r²SCAN+rVV10 converged them, and any other method is a single point on those. RPBE has no dispersion term, so can put a state that dispersion binds, as it does a large adsorbed molecule, far too high. This sort of step hasn't been checked against measurements on surfaces. With two or more ligands on the atom, one search alone can miss a far lower form. "], "members": [{"member": "1", "note": "[Mn's share of the crystal] + CNCH₃ → MnCl₂(CNCH₃).", "r²SCAN+rVV10": 1.29, "HSE06-D3(BJ)": 1.46, "rev-vdW-DF2": 0.95, "RPBE": 0.09, "ωB97M-V": 1.54}, {"member": "2", "note": "[Mn's share of the crystal] + 2 CNCH₃ → MnCl₂(CNCH₃)₂.", "r²SCAN+rVV10": 0.4, "HSE06-D3(BJ)": 0.68, "rev-vdW-DF2": 0.08, "RPBE": -0.53, "ωB97M-V": 0.81}], "agreement": {"margin": 0.03, "all methods but RPBE": {"on_each_member's_sign": {"agree": 2, "disagree": 0}, "on_each_pair's_order": {"agree": 1, "disagree": 0}}, "all methods": {"on_each_member's_sign": {"agree": 1, "disagree": 1}, "on_each_pair's_order": {"agree": 1, "disagree": 0}}, "HSE06-D3(BJ) against r²SCAN+rVV10": {"on_each_member's_sign": {"agree": 2, "disagree": 0}, "on_each_pair's_order": {"agree": 1, "disagree": 0}, "mean_difference": 0.225, "mean_absolute_difference_as_percent_of_the_mean_size": 26.6, "mean_absolute_difference_in_changes_between_members_as_percent_of_their_mean_size": 12.4}, "rev-vdW-DF2 against r²SCAN+rVV10": {"on_each_member's_sign": {"agree": 2, "disagree": 0}, "on_each_pair's_order": {"agree": 1, "disagree": 0}, "mean_difference": -0.33, "mean_absolute_difference_as_percent_of_the_mean_size": 39.1, "mean_absolute_difference_in_changes_between_members_as_percent_of_their_mean_size": 2.2}, "ωB97M-V against r²SCAN+rVV10": {"on_each_member's_sign": {"agree": 2, "disagree": 0}, "on_each_pair's_order": {"agree": 1, "disagree": 0}, "mean_difference": 0.33, "mean_absolute_difference_as_percent_of_the_mean_size": 39.1, "mean_absolute_difference_in_changes_between_members_as_percent_of_their_mean_size": 18.0}, "RPBE against r²SCAN+rVV10": {"on_each_member's_sign": {"agree": 1, "disagree": 1}, "on_each_pair's_order": {"agree": 1, "disagree": 0}, "mean_difference": -1.06, "mean_absolute_difference_as_percent_of_the_mean_size": 126.0, "mean_absolute_difference_in_changes_between_members_as_percent_of_their_mean_size": 30.3}}}]}